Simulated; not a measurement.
{"formula": "RbTaSi3O9", "space_group": "P-6c2", "property": "orbital make-up of the electronic states", "method": {"name": "r²SCAN, with Löwdin's projections of the states", "program": "our DFT code", "known_error": "In our tests on 61 crystals, our DFT code and VASP agreed within 0.05 eV on a centre and 1 point on a share nine times in ten, but another choice of orbitals often changes a share by 10 to 60% of itself, and typically moves a centre by 0.1 eV, or by 0.3 for an early metal's d and 0.7 for a metal's p."}, "notes": ["Our DFT code projects the states on free atoms' orbitals, made orthogonal by Löwdin's method, and our own script averages over energy, so counts and shares are approximate.", "A shell's centre is the mean energy of the middle 80% of its filled states, over all its element's atoms, and its marks are the means around their 10% and 90% points. Its count includes its share of the bonds, so a formally empty shell has one too.", "What a shell has below the lowest energy that is counted, as in the 2s bands of N, O and F, is left out, so its count can be short.", "Energies are from the valence-band top, and states are counted down to −12 eV, or −17 for Rb 4p. A shell may have gaps between its marks, so its centre is a mean and needn't be a level. Weight in a distant band can pull a mark far out, and the centre too.", "The shares of the highest filled and the lowest empty state are means over any states that are degenerate with them. Those within 0.3 eV can differ, since a flatter band nearby can outweigh that state.", "The rest of the states lies in shells that aren't named, such as most elements' outer s, or in no orbital, as between the atoms. Most metals' empty p shells aren't projected on, so their neighbours' counts and shares take in part of that weight.", "These states are calculated without spin–orbit coupling, which would split Rb 4p and Ta 5d.", "The remaining notes are on the crystal's structure and ground state.", "In a wide-gap oxide of Ti, V, Nb, Ta, Mo or W, the gap in r²SCAN is typically 0 to 15% below the measured edge of absorption, by our tests.", "With spin–orbit coupling a gap in r²SCAN is usually too narrow, so it needn't be nearer the real one than the gap without."], "structure": {"cell": {"a": 6.862, "c": 9.839}, "sites": [["Rb", "2a", 0, 0, 0], ["Ta", "2c", "1/3", "2/3", 0], ["Si", "6k", 0.4585, 0.0528, 0.25], ["O", "6k", 0.4197, 0.2696, 0.25], ["O", "12l", 0.094, 0.4369, 0.1156]], "relaxed_in": "r²SCAN", "starting_structure": "a guess, made by putting other elements into another crystal's structure, and relaxing or resizing it with learned potentials"}, "values": {"filled_shells": {"Rb 4p": {"electrons_per_atom": 6.0, "centre_eV": -8.22, "lower_mark_eV": -8.3, "upper_mark_eV": -8.0}, "Ta 5d": {"electrons_per_atom": 2.3, "centre_eV": -3.98, "lower_mark_eV": -6.3, "upper_mark_eV": -2.1}, "Si 3p": {"electrons_per_atom": 0.9, "centre_eV": -4.52, "lower_mark_eV": -6.6, "upper_mark_eV": -1.9}, "O 2p": {"electrons_per_atom": 5.1, "centre_eV": -2.73, "lower_mark_eV": -6.1, "upper_mark_eV": -0.7}}, "shares_within_0.3_eV_of_the_valence_band_top_percent": {"O 2p": 98, "the rest": 1}, "shares_within_0.3_eV_of_the_conduction_band_bottom_percent": {"Ta 5d": 71, "O 2p": 16, "Si 3p": 6, "the rest": 7}, "shares_of_the_highest_filled_state_percent": {"O 2p": 99, "the rest": 1}, "shares_of_the_lowest_empty_state_percent": {"Ta 5d": 71, "O 2p": 13, "Si 3p": 6, "the rest": 10}}, "ground_state": {"method": "r²SCAN", "program": "our DFT code", "energy_above_hull_meV_per_atom": 0, "magnetic_order": "none"}, "notes_on_the_results": {"notes": ["The highest energy at which Rb 4p holds most of the states is −8.15 eV, and the next band begins 0.15 eV above that."]}, "run_times": {"this_property": ["Our DFT code, r²SCAN single point with density of states (28 atoms, 75 k-points, 600-point k-mesh for the density of states): 35 s on 16 vCPUs (Intel Xeon)."]}}